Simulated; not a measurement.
{"formula": "Mn2Ir5SnB2", "space_group": "P4/mbm", "property": "orbital make-up of the electronic states", "method": {"name": "r²SCAN, with Löwdin's projections of the states", "program": "our DFT code", "known_error": "In our tests on 61 crystals, our DFT code and VASP agreed within 0.05 eV on a centre and 1 point on a share nine times in ten, but another choice of orbitals often changes a share by 10 to 60% of itself, and typically moves a centre by 0.1 eV, or by 0.3 for an early metal's d and 0.7 for a metal's p."}, "notes": ["Our DFT code projects the states on free atoms' orbitals, made orthogonal by Löwdin's method, and our own script averages over energy, so counts and shares are approximate.", "A shell's centre is the mean energy of the middle 80% of its filled states, over all its element's atoms, and its marks are the means around their 10% and 90% points. Its count includes its share of the bonds, so a formally empty shell has one too.", "Energies are from the Fermi level, and states are counted down to −12 eV, or −17 for Sn 5s, Sn 5p and B 2p. A shell may have gaps between its marks, so its centre is a mean and needn't be a level. Weight in a distant band can pull a mark far out, and the centre too.", "Densities of states are of both spins, and are converged to about 5%, except beside narrow peaks and in dips. Those at the Fermi level are averaged over about 0.1 eV, so beside a steep edge they take in its tail.", "The rest of the states lies in shells that aren't named, such as most elements' outer s, or in no orbital, as between the atoms. Most metals' empty p shells aren't projected on, so their neighbours' counts and shares take in part of that weight.", "These states are calculated without spin–orbit coupling, which would split Ir 5d and Sn 5p.", "The remaining notes are on the crystal's structure and ground state.", "r²SCAN can give a metal moments that are too large, or that the real one lacks, and can choose the wrong order."], "structure": {"cell": {"a": 9.585, "c": 2.955}, "sites": [["Mn", "4g", 0.1769, 0.6769, 0], ["Ir", "2c", 0, 0.5, 0.5], ["Ir", "8j", 0.0726, 0.2222, 0.5], ["Sn", "2a", 0, 0, 0], ["B", "4g", 0.3777, 0.8777, 0]], "relaxed_in": "r²SCAN", "starting_structure": "a guess, made by putting other elements into a known structure and scaling its cell"}, "values": {"filled_shells": {"Mn 3d": {"electrons_per_atom": 5.4, "centre_eV": -3.23, "lower_mark_eV": -5.0, "upper_mark_eV": -1.4}, "Ir 5d": {"electrons_per_atom": 8.0, "centre_eV": -3.65, "lower_mark_eV": -6.8, "upper_mark_eV": -1.3}, "Sn 5s": {"electrons_per_atom": 1.2, "centre_eV": -9.53, "lower_mark_eV": -12.0, "upper_mark_eV": -5.2}, "Sn 5p": {"electrons_per_atom": 2.8, "centre_eV": -5.24, "lower_mark_eV": -9.0, "upper_mark_eV": -1.9}, "B 2p": {"electrons_per_atom": 2.6, "centre_eV": -5.75, "lower_mark_eV": -8.2, "upper_mark_eV": -2.1}}, "states_at_the_fermi_level_per_eV_per_atom": 0.17, "mean_states_per_eV_per_atom_in_ranges_from_the_fermi_level": {"−1.5 to 0 eV": 0.5, "−0.3 to 0 eV": 0.16, "0 to 0.3 eV": 0.18, "0 to 1.5 eV": 0.43}, "shares_at_the_fermi_level_percent": {"Ir 5d": 59, "Mn 3d": 12, "B 2p": 9, "Sn 5p": 4, "the rest": 16}, "states_at_the_fermi_level_per_eV_per_atom_of_its_element": {"Mn 3d": 0.098, "Ir 5d": 0.2, "Sn 5s": 0.006, "Sn 5p": 0.074, "B 2p": 0.074}}, "ground_state": {"method": "r²SCAN", "program": "our DFT code", "energy_above_hull_meV_per_atom": 23, "magnetic_order": "antiferromagnetic"}, "notes_on_the_results": {"notes": ["Within 1.5 eV of the Fermi level the density of states, per eV and atom and averaged over about 0.1 eV, is highest (0.99) at −1.25 eV. Within 1.5 eV of the Fermi level it is lowest (0.15) at −0.25 eV."]}, "run_times": {"this_property": ["Our DFT code, r²SCAN single point with density of states (40 atoms, 96 k-points, 539-point k-mesh for the density of states, spin-polarised): 9.9 min on 16 vCPUs (Intel Xeon)."]}}